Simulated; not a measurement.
{"series": "On amorphous AlOF, one Al atom takes 1 of a neutral base", "what_changes": "the ligand", "about": "These values are gathered from the members' own records, and the series may have further members that aren't given here. A pair of members is compared in the methods that have both. The methods disagree on it if two put it in opposite orders, each by more than any stated margin, and it's otherwise too close to tell if one is within that margin. Signs are counted likewise. A percentage is null where the mean size is within the margin. Agreement between methods doesn't show that they're right.", "quantities": [{"quantity": "the energy to take up the last ligand, in eV", "methods_and_checks": ["A model of a step in thermal atomic layer etching. Materials and reagents are varied systematically, so this pair needn't be a known or workable etch. Each value is the energy of its equation's right side less the left, so a large positive one is a very unfavourable step. What isn't in square brackets is a gas. Each gas is the one written molecule, though some would condense or form dimers, as those of Al and Ga do strongly. Plane-wave PAW DFT, with no zero-point terms. Learned potentials proposed the structures, r²SCAN+rVV10 converged them, and any other method is a single point on those. RPBE has no dispersion term, so can put a state that dispersion binds, as it does a large adsorbed molecule, far too high. This sort of step hasn't been checked against measurements on surfaces. With two or more ligands on the atom, one search alone can miss a far lower form. "], "members": [{"member": "CO", "note": "[surface] + CO → [Al with 1 CO]. It starts from a rebuilt surface, 0.21 eV below the prepared one in r²SCAN+rVV10, in which the Al atom has 4 F and 2 O as neighbours. An O and an F have also traded sites about 5 Å from that atom, which gives 0.05 eV of that gain. With 1 CO, 1 of the surface's own F has gone to a new site, and that state's energy includes this, on which the methods can differ much. By a learned potential, the surface with 1 CO on its Al atom is metastable by about 0.5 eV. Its own record lists a doubt.", "r²SCAN+rVV10": -0.2, "HSE06-D3(BJ)": -0.09, "rev-vdW-DF2": -0.15, "RPBE": 0.33, "ωB97M-V": -0.13}, {"member": "NH₃", "note": "[surface] + NH₃ → [Al with 1 NH₃]. It starts from a rebuilt surface, 0.21 eV below the prepared one in r²SCAN+rVV10, in which the Al atom has 4 F and 2 O as neighbours. An O and an F have also traded sites about 5 Å from that atom, which gives 0.05 eV of that gain. With 1 NH₃, 1 of the surface's own O has changed site. That state's energy includes this, on which the methods can differ much. By a learned potential, the surface with 1 NH₃ on its Al atom is metastable by about 0.4 eV. Its own record lists a doubt.", "r²SCAN+rVV10": -1.35, "HSE06-D3(BJ)": -1.31, "rev-vdW-DF2": -1.27, "RPBE": -0.93, "ωB97M-V": -1.26}, {"member": "PMe₃", "note": "[surface] + PMe₃ → [Al with 1 PMe₃]. It starts from a rebuilt surface, 0.21 eV below the prepared one in r²SCAN+rVV10, in which the Al atom has 4 F and 2 O as neighbours. An O and an F have also traded sites about 5 Å from that atom, which gives 0.05 eV of that gain. With 1 PMe₃, 1 of the surface's own O has changed site. That state's energy includes this, on which the methods can differ much. PMe₃ is trimethylphosphine. By a learned potential, the surface with 1 PMe₃ on its Al atom is metastable by about 0.9 eV. Its own record lists a doubt.", "r²SCAN+rVV10": -0.95, "HSE06-D3(BJ)": -1.04, "rev-vdW-DF2": -0.77, "RPBE": 0.05, "ωB97M-V": -0.83}, {"member": "TMEDA", "note": "[surface] + TMEDA → [Al with 1 TMEDA]. It starts from a rebuilt surface, 0.21 eV below the prepared one in r²SCAN+rVV10, in which the Al atom has 4 F and 2 O as neighbours. An O and an F have also traded sites about 5 Å from that atom, which gives 0.05 eV of that gain. With 1 TMEDA, 1 of the surface's own O has changed site. That state's energy includes this, on which the methods can differ much. TMEDA is tetramethylethylenediamine. By a learned potential, the surface with 1 TMEDA on its Al atom is metastable by about 1.2 eV. Its own record lists a doubt.", "r²SCAN+rVV10": -1.6, "HSE06-D3(BJ)": -1.41, "rev-vdW-DF2": -1.34, "RPBE": 0.53, "ωB97M-V": -1.69}, {"member": "py", "note": "[surface] + pyridine → [Al with 1 py]. It starts from a rebuilt surface, 0.21 eV below the prepared one in r²SCAN+rVV10, in which the Al atom has 4 F and 2 O as neighbours. An O and an F have also traded sites about 5 Å from that atom, which gives 0.05 eV of that gain. With 1 py, 1 of the surface's own O has changed site. That state's energy includes this, on which the methods can differ much. py is pyridine. By a learned potential, the surface with 1 py on its Al atom is metastable by about 0.5 eV. Its own record lists a doubt.", "r²SCAN+rVV10": -1.59, "HSE06-D3(BJ)": -1.59, "rev-vdW-DF2": -1.39, "RPBE": -0.36, "ωB97M-V": -1.57}], "agreement": {"margin": 0.03, "all methods but RPBE": {"on_each_member's_sign": {"agree": 5, "disagree": 0}, "on_each_pair's_order": {"agree": 9, "disagree": 1}}, "all methods": {"on_each_member's_sign": {"agree": 2, "disagree": 3}, "on_each_pair's_order": {"agree": 5, "disagree": 5}}, "HSE06-D3(BJ) against r²SCAN+rVV10": {"on_each_member's_sign": {"agree": 5, "disagree": 0}, "on_each_pair's_order": {"agree": 9, "disagree": 0, "too_close_to_tell": 1}, "mean_difference": 0.05, "mean_absolute_difference_as_percent_of_the_mean_size": 7.6, "mean_absolute_difference_in_changes_between_members_as_percent_of_their_mean_size": 19.5}, "rev-vdW-DF2 against r²SCAN+rVV10": {"on_each_member's_sign": {"agree": 5, "disagree": 0}, "on_each_pair's_order": {"agree": 9, "disagree": 0, "too_close_to_tell": 1}, "mean_difference": 0.154, "mean_absolute_difference_as_percent_of_the_mean_size": 13.5, "mean_absolute_difference_in_changes_between_members_as_percent_of_their_mean_size": 15.7}, "ωB97M-V against r²SCAN+rVV10": {"on_each_member's_sign": {"agree": 5, "disagree": 0}, "on_each_pair's_order": {"agree": 9, "disagree": 0, "too_close_to_tell": 1}, "mean_difference": 0.042, "mean_absolute_difference_as_percent_of_the_mean_size": 6.9, "mean_absolute_difference_in_changes_between_members_as_percent_of_their_mean_size": 14.2}, "RPBE against r²SCAN+rVV10": {"on_each_member's_sign": {"agree": 2, "disagree": 3}, "on_each_pair's_order": {"agree": 5, "disagree": 4, "too_close_to_tell": 1}, "mean_difference": 1.06, "mean_absolute_difference_as_percent_of_the_mean_size": 93.3, "mean_absolute_difference_in_changes_between_members_as_percent_of_their_mean_size": 119.8}}}, {"quantity": "the energy for the atom to leave with its ligands, in eV", "methods_and_checks": ["A model of a step in thermal atomic layer etching. Materials and reagents are varied systematically, so this pair needn't be a known or workable etch. Each value is the energy of its equation's right side less the left, so a large positive one is a very unfavourable step. What isn't in square brackets is a gas. Each gas is the one written molecule, though some would condense or form dimers, as those of Al and Ga do strongly. Plane-wave PAW DFT, with no zero-point terms. Learned potentials proposed the structures, r²SCAN+rVV10 converged them, and any other method is a single point on those. RPBE has no dispersion term, so can put a state that dispersion binds, as it does a large adsorbed molecule, far too high. This sort of step hasn't been checked against measurements on surfaces. With two or more ligands on the atom, one search alone can miss a far lower form. "], "members": [{"member": "CO", "note": "[Al with 1 CO] → [vacancy] + AlF₃(CO). It starts from a rebuilt surface, 0.21 eV below the prepared one in r²SCAN+rVV10, in which the Al atom has 4 F and 2 O as neighbours. An O and an F have also traded sites about 5 Å from that atom, which gives 0.05 eV of that gain. With 1 CO, 1 of the surface's own F has gone to a new site, and that state's energy includes this, on which the methods can differ much. Around the vacancy, 1 of the surface's own O has changed site. That state's energy includes this, on which the methods can differ much. By a learned potential, the surface with 1 CO on its Al atom is metastable by about 0.5 eV. In r²SCAN+rVV10 the vacancy can heal by 0.8 eV. Its own record lists a doubt.", "r²SCAN+rVV10": 5.02, "HSE06-D3(BJ)": 4.64, "rev-vdW-DF2": 4.09, "RPBE": 1.96, "ωB97M-V": 4.92}, {"member": "NH₃", "note": "[Al with 1 NH₃] → [vacancy] + AlF₃(NH₃). It starts from a rebuilt surface, 0.21 eV below the prepared one in r²SCAN+rVV10, in which the Al atom has 4 F and 2 O as neighbours. An O and an F have also traded sites about 5 Å from that atom, which gives 0.05 eV of that gain. With 1 NH₃, 1 of the surface's own O has changed site. That state's energy includes this, on which the methods can differ much. Around the vacancy, 1 of the surface's own O has changed site. That state's energy includes this, on which the methods can differ much. By a learned potential, the surface with 1 NH₃ on its Al atom is metastable by about 0.4 eV. In r²SCAN+rVV10 the vacancy can heal by 0.8 eV. Its own record lists a doubt.", "r²SCAN+rVV10": 5.05, "HSE06-D3(BJ)": 4.73, "rev-vdW-DF2": 4.16, "RPBE": 2.23, "ωB97M-V": 4.88}, {"member": "PMe₃", "note": "[Al with 1 PMe₃] → [vacancy] + AlF₃(PMe₃). It starts from a rebuilt surface, 0.21 eV below the prepared one in r²SCAN+rVV10, in which the Al atom has 4 F and 2 O as neighbours. An O and an F have also traded sites about 5 Å from that atom, which gives 0.05 eV of that gain. With 1 PMe₃, 1 of the surface's own O has changed site. That state's energy includes this, on which the methods can differ much. Around the vacancy, 1 of the surface's own O has changed site. That state's energy includes this, on which the methods can differ much. By a learned potential, the surface with 1 PMe₃ on its Al atom is metastable by about 0.9 eV. In r²SCAN+rVV10 the vacancy can heal by 0.8 eV. Its own record lists a doubt.", "r²SCAN+rVV10": 4.84, "HSE06-D3(BJ)": 4.61, "rev-vdW-DF2": 3.85, "RPBE": 1.43, "ωB97M-V": 4.71}, {"member": "TMEDA", "note": "[Al with 1 TMEDA] → [vacancy] + AlF₃(TMEDA). It starts from a rebuilt surface, 0.21 eV below the prepared one in r²SCAN+rVV10, in which the Al atom has 4 F and 2 O as neighbours. An O and an F have also traded sites about 5 Å from that atom, which gives 0.05 eV of that gain. With 1 TMEDA, 1 of the surface's own O has changed site. That state's energy includes this, on which the methods can differ much. Around the vacancy, 1 of the surface's own O has changed site. That state's energy includes this, on which the methods can differ much. By a learned potential, the surface with 1 TMEDA on its Al atom is metastable by about 1.2 eV. In r²SCAN+rVV10 the vacancy can heal by 0.8 eV. Its own record lists a doubt.", "r²SCAN+rVV10": 4.86, "HSE06-D3(BJ)": 4.53, "rev-vdW-DF2": 3.94, "RPBE": 0.94, "ωB97M-V": 4.86}, {"member": "py", "note": "[Al with 1 py] → [vacancy] + AlF₃(py). It starts from a rebuilt surface, 0.21 eV below the prepared one in r²SCAN+rVV10, in which the Al atom has 4 F and 2 O as neighbours. An O and an F have also traded sites about 5 Å from that atom, which gives 0.05 eV of that gain. With 1 py, 1 of the surface's own O has changed site. That state's energy includes this, on which the methods can differ much. Around the vacancy, 1 of the surface's own O has changed site. That state's energy includes this, on which the methods can differ much. By a learned potential, the surface with 1 py on its Al atom is metastable by about 0.5 eV. In r²SCAN+rVV10 the vacancy can heal by 0.8 eV. Its own record lists a doubt.", "r²SCAN+rVV10": 5.15, "HSE06-D3(BJ)": 4.89, "rev-vdW-DF2": 4.14, "RPBE": 1.61, "ωB97M-V": 5.05}], "agreement": {"margin": 0.03, "all methods but RPBE": {"on_each_member's_sign": {"agree": 5, "disagree": 0}, "on_each_pair's_order": {"agree": 5, "disagree": 2, "too_close_to_tell": 3}}, "all methods": {"on_each_member's_sign": {"agree": 5, "disagree": 0}, "on_each_pair's_order": {"agree": 4, "disagree": 4, "too_close_to_tell": 2}}, "HSE06-D3(BJ) against r²SCAN+rVV10": {"on_each_member's_sign": {"agree": 5, "disagree": 0}, "on_each_pair's_order": {"agree": 7, "disagree": 0, "too_close_to_tell": 3}, "mean_difference": -0.304, "mean_absolute_difference_as_percent_of_the_mean_size": 6.1, "mean_absolute_difference_in_changes_between_members_as_percent_of_their_mean_size": 45.7}, "rev-vdW-DF2 against r²SCAN+rVV10": {"on_each_member's_sign": {"agree": 5, "disagree": 0}, "on_each_pair's_order": {"agree": 7, "disagree": 0, "too_close_to_tell": 3}, "mean_difference": -0.948, "mean_absolute_difference_as_percent_of_the_mean_size": 19.0, "mean_absolute_difference_in_changes_between_members_as_percent_of_their_mean_size": 38.3}, "ωB97M-V against r²SCAN+rVV10": {"on_each_member's_sign": {"agree": 5, "disagree": 0}, "on_each_pair's_order": {"agree": 7, "disagree": 0, "too_close_to_tell": 3}, "mean_difference": -0.1, "mean_absolute_difference_as_percent_of_the_mean_size": 2.0, "mean_absolute_difference_in_changes_between_members_as_percent_of_their_mean_size": 45.7}, "RPBE against r²SCAN+rVV10": {"on_each_member's_sign": {"agree": 5, "disagree": 0}, "on_each_pair's_order": {"agree": 6, "disagree": 2, "too_close_to_tell": 2}, "mean_difference": -3.35, "mean_absolute_difference_as_percent_of_the_mean_size": 67.2, "mean_absolute_difference_in_changes_between_members_as_percent_of_their_mean_size": 330.9}}}, {"quantity": "the energy of the whole removal from this site, in eV", "methods_and_checks": ["A model of a step in thermal atomic layer etching. Materials and reagents are varied systematically, so this pair needn't be a known or workable etch. Each value is the energy of its equation's right side less the left, so a large positive one is a very unfavourable step. What isn't in square brackets is a gas. Each gas is the one written molecule, though some would condense or form dimers, as those of Al and Ga do strongly. Plane-wave PAW DFT, with no zero-point terms. Learned potentials proposed the structures, r²SCAN+rVV10 converged them, and any other method is a single point on those. RPBE has no dispersion term, so can put a state that dispersion binds, as it does a large adsorbed molecule, far too high. This sort of step hasn't been checked against measurements on surfaces. With two or more ligands on the atom, one search alone can miss a far lower form. "], "members": [{"member": "CO", "note": "[surface] + CO → [vacancy] + AlF₃(CO). It starts from a rebuilt surface, 0.21 eV below the prepared one in r²SCAN+rVV10, in which the Al atom has 4 F and 2 O as neighbours. An O and an F have also traded sites about 5 Å from that atom, which gives 0.05 eV of that gain. Around the vacancy, 1 of the surface's own O has changed site. That state's energy includes this, on which the methods can differ much. In r²SCAN+rVV10 the vacancy can heal by 0.8 eV. Its own record lists a doubt.", "r²SCAN+rVV10": 4.82, "HSE06-D3(BJ)": 4.55, "rev-vdW-DF2": 3.95, "RPBE": 2.28, "ωB97M-V": 4.79}, {"member": "NH₃", "note": "[surface] + NH₃ → [vacancy] + AlF₃(NH₃). It starts from a rebuilt surface, 0.21 eV below the prepared one in r²SCAN+rVV10, in which the Al atom has 4 F and 2 O as neighbours. An O and an F have also traded sites about 5 Å from that atom, which gives 0.05 eV of that gain. Around the vacancy, 1 of the surface's own O has changed site. That state's energy includes this, on which the methods can differ much. In r²SCAN+rVV10 the vacancy can heal by 0.8 eV. Its own record lists a doubt.", "r²SCAN+rVV10": 3.69, "HSE06-D3(BJ)": 3.42, "rev-vdW-DF2": 2.89, "RPBE": 1.3, "ωB97M-V": 3.61}, {"member": "PMe₃", "note": "[surface] + PMe₃ → [vacancy] + AlF₃(PMe₃). It starts from a rebuilt surface, 0.21 eV below the prepared one in r²SCAN+rVV10, in which the Al atom has 4 F and 2 O as neighbours. An O and an F have also traded sites about 5 Å from that atom, which gives 0.05 eV of that gain. Around the vacancy, 1 of the surface's own O has changed site. That state's energy includes this, on which the methods can differ much. In r²SCAN+rVV10 the vacancy can heal by 0.8 eV. Its own record lists a doubt.", "r²SCAN+rVV10": 3.89, "HSE06-D3(BJ)": 3.57, "rev-vdW-DF2": 3.08, "RPBE": 1.48, "ωB97M-V": 3.88}, {"member": "TMEDA", "note": "[surface] + TMEDA → [vacancy] + AlF₃(TMEDA). It starts from a rebuilt surface, 0.21 eV below the prepared one in r²SCAN+rVV10, in which the Al atom has 4 F and 2 O as neighbours. An O and an F have also traded sites about 5 Å from that atom, which gives 0.05 eV of that gain. Around the vacancy, 1 of the surface's own O has changed site. That state's energy includes this, on which the methods can differ much. In r²SCAN+rVV10 the vacancy can heal by 0.8 eV. Its own record lists a doubt.", "r²SCAN+rVV10": 3.26, "HSE06-D3(BJ)": 3.12, "rev-vdW-DF2": 2.6, "RPBE": 1.47, "ωB97M-V": 3.17}, {"member": "py", "note": "[surface] + pyridine → [vacancy] + AlF₃(py). It starts from a rebuilt surface, 0.21 eV below the prepared one in r²SCAN+rVV10, in which the Al atom has 4 F and 2 O as neighbours. An O and an F have also traded sites about 5 Å from that atom, which gives 0.05 eV of that gain. Around the vacancy, 1 of the surface's own O has changed site. That state's energy includes this, on which the methods can differ much. In r²SCAN+rVV10 the vacancy can heal by 0.8 eV. Its own record lists a doubt.", "r²SCAN+rVV10": 3.56, "HSE06-D3(BJ)": 3.3, "rev-vdW-DF2": 2.75, "RPBE": 1.26, "ωB97M-V": 3.48}], "agreement": {"margin": 0.03, "all methods but RPBE": {"on_each_member's_sign": {"agree": 5, "disagree": 0}, "on_each_pair's_order": {"agree": 10, "disagree": 0}}, "all methods": {"on_each_member's_sign": {"agree": 5, "disagree": 0}, "on_each_pair's_order": {"agree": 7, "disagree": 2, "too_close_to_tell": 1}}, "HSE06-D3(BJ) against r²SCAN+rVV10": {"on_each_member's_sign": {"agree": 5, "disagree": 0}, "on_each_pair's_order": {"agree": 10, "disagree": 0}, "mean_difference": -0.252, "mean_absolute_difference_as_percent_of_the_mean_size": 6.6, "mean_absolute_difference_in_changes_between_members_as_percent_of_their_mean_size": 10.7}, "rev-vdW-DF2 against r²SCAN+rVV10": {"on_each_member's_sign": {"agree": 5, "disagree": 0}, "on_each_pair's_order": {"agree": 10, "disagree": 0}, "mean_difference": -0.79, "mean_absolute_difference_as_percent_of_the_mean_size": 20.6, "mean_absolute_difference_in_changes_between_members_as_percent_of_their_mean_size": 12.5}, "ωB97M-V against r²SCAN+rVV10": {"on_each_member's_sign": {"agree": 5, "disagree": 0}, "on_each_pair's_order": {"agree": 10, "disagree": 0}, "mean_difference": -0.058, "mean_absolute_difference_as_percent_of_the_mean_size": 1.5, "mean_absolute_difference_in_changes_between_members_as_percent_of_their_mean_size": 6.1}, "RPBE against r²SCAN+rVV10": {"on_each_member's_sign": {"agree": 5, "disagree": 0}, "on_each_pair's_order": {"agree": 7, "disagree": 2, "too_close_to_tell": 1}, "mean_difference": -2.29, "mean_absolute_difference_as_percent_of_the_mean_size": 59.5, "mean_absolute_difference_in_changes_between_members_as_percent_of_their_mean_size": 46.7}}}]}